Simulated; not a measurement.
{"formula": "V3S2", "space_group": "I4/mmm", "property": "magnetic ordering temperature, exchange couplings and magnons", "method": {"name": "r²SCAN linear response, with a classical Monte Carlo", "program": "The DFT code and UppASD 6.0.2"}, "notes": ["The spins are turned slightly, with all the electrons free to relax, and the energy is mapped on E = −Σ J e·e over pairs of unit vectors, so a positive J favours parallel spins.", "The Curie–Weiss temperature is much rougher than an ordering temperature, and can have the wrong sign where couplings compete.", "A coupling's neighbours are the number of such pairs that an atom of its first site has, on average.", "An element's sites are numbered as they come in the structure.", "The remaining notes are on the crystal's structure and ground state.", "r²SCAN+rVV10 can give a metal moments that are too large, or that the real one lacks, and can choose the wrong order."], "caution": "Some of these results are doubtful; see the notes after them.", "structure": {"cell": {"a": 3.115, "c": 15.376}, "sites": [["V", "2a", 0, 0, 0], ["V", "4e", 0, 0, 0.4011], ["S", "4e", 0, 0, 0.1603]], "relaxed_in": "r²SCAN+rVV10", "starting_structure": "a guess, made by putting other elements into a known structure and scaling its cell"}, "values": {"neel_temperature_K": 862, "mean_field_temperature_K": 1350, "curie_weiss_temperature_K": -1460, "model_keeps_the_order": true, "magnon_bandwidth_meV": 692, "fastest_magnon_speed_km_per_s": 96, "slowest_magnon_speed_km_per_s": 36, "mean_spins_with_what_they_induce_μB": {"V1": 1.45, "V2": 1.09}, "chief_couplings": [{"pair": "V1–V2", "distance_Å": 2.68, "neighbours": 8, "spins": "opposed", "J_meV": -63.2}, {"pair": "V1–V2", "distance_Å": 5.15, "neighbours": 16, "spins": "opposed", "J_meV": 2.1}, {"pair": "V1–V2", "distance_Å": 6.78, "neighbours": 8, "spins": "opposed", "J_meV": -5.5}, {"pair": "V1–V2", "distance_Å": 9.21, "neighbours": 16, "spins": "opposed", "J_meV": -0.7}, {"pair": "V1–V2", "distance_Å": 9.21, "neighbours": 2, "spins": "parallel", "J_meV": -0.2}, {"pair": "V2–V2", "distance_Å": 3.04, "neighbours": 1, "spins": "parallel", "J_meV": -5.0}, {"pair": "V2–V2", "distance_Å": 3.11, "neighbours": 4, "spins": "parallel", "J_meV": -7.0}, {"pair": "V2–V2", "distance_Å": 4.35, "neighbours": 4, "spins": "parallel", "J_meV": -5.3}, {"pair": "V2–V2", "distance_Å": 4.4, "neighbours": 4, "spins": "parallel", "J_meV": 16.5}, {"pair": "V1–V1", "distance_Å": 3.11, "neighbours": 4, "spins": "parallel", "J_meV": 4.1}, {"pair": "V1–V1", "distance_Å": 4.4, "neighbours": 4, "spins": "parallel", "J_meV": -16.2}]}, "ground_state": {"method": "r²SCAN+rVV10", "program": "dft", "energy_above_hull_meV_per_atom": 211, "magnetic_order": "antiferromagnetic", "kind_of_order_is_decided_in_this_method": false}, "notes_on_the_results": {"notes": ["In this calculation it is a metal.", "All of one atom's couplings add up to: V1 +456, V2 +280 meV. In such a sum each counts as positive where it favours this order. The model fades them out between 12 and 24 Å, and each sum is of the faded ones, though the chief couplings are given whole. In the model, parallel spins lie 345 meV per spin above this order, with the structure held.", "In the model this order is stable against every small turn, so no spiral, canting or other order lies lower.", "Pairs with the small moments of V2 carry 91% of the couplings. Such moments change their size as they turn, which the model leaves out, so the temperatures are rough. Couplings that oppose this order cancel 30% of those that favour it. The Monte Carlo's figure is sensitive to errors in that share.", "The magnons are from linear spin-wave theory without anisotropy. The higher magnons would be broadened by the electrons' spin flips.", "The response is on a k-mesh of 648 points, with a smearing of 0.1 eV.", "A metal's distant couplings converge slowly. In our test on 142 metals of up to 16 atoms, by the force theorem, a k-mesh 1.5 times as fine, with the couplings faded out by 36 Å, changed the mean-field temperature by a median 1%. It changed those stiffnesses and magnon speeds that we would give as values by a median 3%, and one in ten by over 14%, and it reversed the order's stability against small turns in 9 of the metals.", "The remaining notes are on the crystal's structure and ground state.", "The magnetic order is undecided, since the lowest states are too close to rank with confidence."]}, "run_times": {"this_property": ["r²SCAN single point (10 atoms, 98 k-points, spin-polarised, light settings): 7 s on 4 vCPUs (Intel Xeon).", "r²SCAN single point with exchange couplings (10 atoms, 648 k-points, spin-polarised): 5.6 min on 8 vCPUs (Intel Xeon).", "UppASD, classical Heisenberg Monte Carlo temperature scan with the model's ground state and spin waves (6 spins and 6,912 couplings per cell, supercells of some thousands of spins): 15 min on 4 vCPUs (AMD EPYC).", "Together these used 1.7 vCPU-hours."]}}